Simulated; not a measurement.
{"series": "Pairs of S on a site of As with a defect on a site of As in zinc-blende GaAs, at the charge 0", "what_changes": "the partner", "about": "These values are gathered from the members' own records, and the series may have further members that aren't given here. A pair of members is compared in the methods that have both. The methods disagree on it if two put it in opposite orders, each by more than any stated margin, and it's otherwise too close to tell if one is within that margin. Signs are counted likewise. A percentage is null where the mean size is within the margin. Agreement between methods doesn't show that they're right.", "quantities": [{"quantity": "the relaxation volume, in Å³", "methods_and_checks": ["Plane-wave PAW DFT, from supercells' stresses, with each method on its own lattice. Against measurements, and as a share of their mean size, HSE06 missed the volumes of 12 dopants in Si, Ge, GaAs and diamond by 20% on average, the pressure shifts of 16 levels in Si, Ge, GaAs and InP by 19%, and the traceless dipoles of 6 defects in Si and diamond by 26%, with every clear sign right. Most of those levels' shifts are largely the band's own. No other host was checked, and so no oxide or nitride."], "members": [{"member": "C on a site of As", "HSE06": -30.6, "DD-r²SCAN": -29.5, "r²SCAN": -29.8}, {"member": "Ga on a site of As", "HSE06": 2.2, "DD-r²SCAN": 1.5, "r²SCAN": 1.3}, {"member": "Si on a site of As", "HSE06": -3.8, "DD-r²SCAN": -3.7, "r²SCAN": -3.9}], "agreement": {"margin": 0.7, "all methods": {"on_each_member's_sign": {"agree": 3, "disagree": 0}, "on_each_pair's_order": {"agree": 3, "disagree": 0}}, "DD-r²SCAN against HSE06": {"on_each_member's_sign": {"agree": 3, "disagree": 0}, "on_each_pair's_order": {"agree": 3, "disagree": 0}, "mean_difference": 0.167, "mean_absolute_difference_as_percent_of_the_mean_size": 5.2, "mean_absolute_difference_in_changes_between_members_as_percent_of_their_mean_size": 5.5}, "r²SCAN against HSE06": {"on_each_member's_sign": {"agree": 3, "disagree": 0}, "on_each_pair's_order": {"agree": 3, "disagree": 0}, "mean_difference": -0.0667, "mean_absolute_difference_as_percent_of_the_mean_size": 4.9, "mean_absolute_difference_in_changes_between_members_as_percent_of_their_mean_size": 5.2}}}]}